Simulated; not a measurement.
{"series": "Competing phases: perovskite KTaO₃ with n times 1 Nb for Ta, with its cations in a quasi-random order, stress-free", "what_changes": "the share", "about": "These values are gathered from the members' own records, and the series may have further members that aren't given here. A pair of members is compared in the methods that have both. The methods disagree on it if two put it in opposite orders, each by more than any stated margin, and it's otherwise too close to tell if one is within that margin. Signs are counted likewise. A percentage is null where the mean size is within the margin. Agreement between methods doesn't show that they're right.", "quantities": [{"quantity": "its energy over the compounds into which it could split, in meV per formula unit", "methods_and_checks": ["DFT in VASP at 0 K, in small ordered cells, from structures that the learned potential PET-MAD proposed. Each functional has its own relaxations, but for HSE06, which is on the r²SCAN+rVV10 structures. For such cells it has no check against measurements. A doped cell is one arrangement in one shape of cell, either of which can decide the sign of a change."], "members": [{"member": "n = 1 in 8 formula units, K₈Ta₇NbO₂₄", "r²SCAN+rVV10": 4.4, "PBEsol": 3.4, "LDA": 1.6, "HSE06": 6.6}, {"member": "n = 2 in 8 formula units, K₈Ta₆Nb₂O₂₄", "note": "As the cell repeats, its added Nb atoms form endless rows of sites under 4 Å apart.", "r²SCAN+rVV10": 5.9, "PBEsol": 5.0, "LDA": 2.5, "HSE06": 9.1}, {"member": "n = 4 in 8 formula units, K₈Ta₄Nb₄O₂₄", "note": "As the cell repeats, its added Nb atoms form an endless network of sites under 4 Å apart.", "r²SCAN+rVV10": 8.7, "PBEsol": 7.0, "LDA": 4.1, "HSE06": 12.0}, {"member": "n = 6 in 8 formula units, K₈Ta₂Nb₆O₂₄", "note": "As the cell repeats, its remaining Ta atoms form endless rows of sites under 4 Å apart.", "r²SCAN+rVV10": 6.0, "PBEsol": 4.6, "LDA": 2.7, "HSE06": 8.6}], "agreement": {"margin": 1.5, "all methods": {"on_each_member's_sign": {"agree": 4, "disagree": 0}, "on_each_pair's_order": {"agree": 2, "disagree": 0, "too_close_to_tell": 4}}, "PBEsol against r²SCAN+rVV10": {"on_each_member's_sign": {"agree": 4, "disagree": 0}, "on_each_pair's_order": {"agree": 3, "disagree": 0, "too_close_to_tell": 3}, "mean_difference": -1.25, "mean_absolute_difference_as_percent_of_the_mean_size": 20.0, "mean_absolute_difference_in_changes_between_members_as_percent_of_their_mean_size": 21.5}, "LDA against r²SCAN+rVV10": {"on_each_member's_sign": {"agree": 4, "disagree": 0}, "on_each_pair's_order": {"agree": 2, "disagree": 0, "too_close_to_tell": 4}, "mean_difference": -3.52, "mean_absolute_difference_as_percent_of_the_mean_size": 56.4, "mean_absolute_difference_in_changes_between_members_as_percent_of_their_mean_size": 42.3}, "HSE06 against r²SCAN+rVV10": {"on_each_member's_sign": {"agree": 4, "disagree": 0}, "on_each_pair's_order": {"agree": 4, "disagree": 0, "too_close_to_tell": 2}, "mean_difference": 2.82, "mean_absolute_difference_as_percent_of_the_mean_size": 45.2, "mean_absolute_difference_in_changes_between_members_as_percent_of_their_mean_size": 30.0}}}]}